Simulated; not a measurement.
{"subject": "Segregation of S to the Σ3 (111)[1-10] symmetric tilt boundary of W (bcc)", "series": ["Guests at the Σ3 (111)[1-10] symmetric tilt boundary of W (bcc), in which the guest changes", "S at the grain boundaries of W (bcc), in which the boundary changes", "S at the Σ3 (111)[1-10] symmetric tilt boundary of bcc metals, in which the host changes"], "method": "Plane-wave PAW r²SCAN, at a cutoff of 330 eV, with no spin–orbit coupling, zero-point energy or entropy. The periodic cell has 120 sites and one guest for every 0.70 nm² of the boundary, 9.0 Å from its images. Its size is fixed, and its second boundary, whose atoms are held, is 14.1 Å away. The learned potential PET-MAD proposed forms at the boundary from 39 starts. r²SCAN relaxed 4 of those forms, mostly the likeliest to be lowest. The perfect crystal, in a cell of 128 sites, was searched likewise. The starts had the guest both on sites and in holes, and an atom that it replaces goes to the perfect crystal. A guest beside a vacancy wasn't tried, and a large one may lie lower there. Relaxations ran to 0.015 eV/Å, looser than the program's default, on 6 k-points with a Gaussian smearing of 0.25 eV. Each energy is a single point on 30 k-points, at a smearing of 0.15 eV, with a search for lower electronic states, extrapolated to no smearing. In those the program solves a few k-points and interpolates to the rest, which isn't its default, and the search's trials take a coarser mesh. The other cells' meshes are about as dense. The other methods are such single points on r²SCAN's lowest structures, scaled to their own volume of W: PBEsol (330 eV, lengths × 0.9952) and RPBE (330 eV, lengths × 1.0091). Neighbours are an element's atoms up to 1.25 times as far as its nearest. A segregation energy is a form's energy less that of the guest's lowest form in the perfect crystal, so a negative one means that the boundary binds it. Whether the guest would dissolve or precipitate isn't tested.", "known_errors": "In our tests on 14 cases in metals, twice the area moved the lowest segregation energy by 0.04 eV on average (6% of the mean size, and at most 0.20 eV), and the change in the work of separation by 0.05 eV on average (5% of the mean size, and at most 0.39 eV). Harder searches on other potentials found a form over 0.05 eV lower, in the bulk or at the boundary, in none of 40 random cases, and on the faces in 1 of 40.", "lab_check": "This sort missed its lab check, of segregation energies in metals. Differences between guests' enthalpies in one metal were off by 0.43 eV, or 139% of their measured size. The median of three of our higher-energy boundaries stood for a polycrystal. Ours is the lowest site's energy at 0 K, while a measurement is made hot, and averages over many sites.", "clean_boundary": {"method": "r²SCAN", "crystal": "bcc", "sigma": 3, "disorientation_deg": 60.0, "energy_J_m2": 2.584, "excess_volume_A": 0.36, "work_of_separation_J_m2": 5.09, "roomiest_hole_radius_A": 2.16, "roomiest_hole_radius_in_the_bulk_A": 1.77, "repeat_in_coincidence_cells": 1, "found_by": "A search of 3,312 trials on interatomic potentials, ranked by the learned PET-MAD, varied the grains' slide, the boundary's number of atoms and its repeat, at the crystal's composition. r²SCAN relaxed the lowest candidates, and this is the lowest of those that ended soundly, or the simplest that ties with it. Another form lies within 3% of its energy."}, "in_the_perfect_crystal": [{"form": "in place of W", "r²SCAN": {"site_without_the_guest": {"neighbours": "14 W at a mean 2.92 Å", "Voronoi_volume_A3": 15.9}, "guest_off_that_site_A": 0.49, "guest_to_neighbours_A": {"W": [2.48, 2.48, 2.48, 2.49, 2.74, 3.05, 3.06, 3.06, 3.06]}, "guest_Voronoi_volume_A3": 15.7, "largest_move_of_the_host_A": 0.06, "guest_Bader_charge_e": -0.99}}], "at_the_boundary": [{"form": "interstitial, on the plane", "such_places_per_nm2": 17.25, "r²SCAN": {"nearest_site_of_the_clean_cell_A": 2.08, "guest_to_neighbours_A": {"W": [2.23, 2.23, 2.42, 2.42, 2.46, 2.46]}, "guest_Voronoi_volume_A3": 13.1, "largest_move_of_the_host_A": 0.15, "guest_Bader_charge_e": -1.25, "segregation_energy_eV": -3.17}}, {"form": "near a site of W, whose atom it has pushed into a hole, 2.7 Å from the plane", "such_places_per_nm2": 11.5, "r²SCAN": {"site_without_the_guest": {"neighbours": "13 W at a mean 2.96 Å", "Voronoi_volume_A3": 17.4}, "guest_off_that_site_A": 0.86, "guest_to_neighbours_A": {"W": [2.24, 2.26, 2.4, 2.4, 2.5, 2.53]}, "guest_Voronoi_volume_A3": 13.3, "largest_move_of_the_host_but_for_the_pushed_atom_A": 0.13, "guest_Bader_charge_e": -1.23, "segregation_energy_eV": -2.52}}, {"form": "in place of W, 1.3 Å from the plane (the tightest site)", "such_places_per_nm2": 11.5, "r²SCAN": {"site_without_the_guest": {"neighbours": "11 W at a mean 2.82 Å", "Voronoi_volume_A3": 16.0}, "guest_off_that_site_A": 0.64, "guest_to_neighbours_A": {"W": [2.35, 2.41, 2.41, 2.48, 2.5, 2.58]}, "guest_Voronoi_volume_A3": 14.8, "largest_move_of_the_host_A": 0.35, "guest_Bader_charge_e": -1.23, "segregation_energy_eV": -2.45}}, {"form": "in place of W, 2.0 Å from the plane", "such_places_per_nm2": 11.5, "r²SCAN": {"site_without_the_guest": {"neighbours": "13 W at a mean 2.96 Å", "Voronoi_volume_A3": 17.4}, "guest_off_that_site_A": 0.34, "guest_to_neighbours_A": {"W": [2.49, 2.52, 2.56, 2.56, 2.73, 2.73, 2.89, 2.97]}, "guest_Voronoi_volume_A3": 16.5, "largest_move_of_the_host_A": 0.17, "guest_Bader_charge_e": -1.06, "segregation_energy_eV": -1.5}}], "lowest_form": {"segregation_energy_eV": {"r²SCAN": -3.17, "PBEsol": -2.77, "RPBE": -2.67}, "agreement": "The methods agree on the sign. In r²SCAN, PBEsol and RPBE the boundary binds the guest. They span 0.50 eV, or 16% of the largest."}, "cohesion": {"method": "The cell is parted at the weakest cut that was found for the clean boundary (others may be as weak) by 13 Å of vacuum, with a dipole correction, and relaxed. The change in the work of separation is the guest's energy on the faces less that in its lowest form at the boundary (Rice and Wang's measure), so a positive one strengthens it and a negative one embrittles it. This is ideal brittle parting, with no plasticity, and it matters only as far as the guest gathers there. r²SCAN relaxed 3 of the potential's forms on the faces.", "lab_check": "This sort passed its lab check, of the sign of a guest's effect on cohesion in metals. Most of those measurements are loose, and the size of the change is unchecked.", "with_the_guest_in_its_lowest_form_on_or_just_under_either_face": {"form": "added, 1.0 Å beyond the outermost plane of a face", "r²SCAN": {"guest_to_neighbours_A": {"W": [2.45, 2.48, 2.48, 2.67]}, "largest_move_of_the_host_A": 0.1, "guest_Bader_charge_e": -0.98, "change_in_work_function_eV": 0.01, "segregation_energy_eV": -5.34}, "change_in_work_of_separation_eV_per_guest": {"r²SCAN": -2.17, "PBEsol": -1.91, "RPBE": -2.17}, "at_this_coverage": {"r²SCAN": {"J_m2": -0.5, "percent_of_the_clean_work": -9.8}}, "agreement": "The methods agree on the sign. In r²SCAN, PBEsol and RPBE it lowers the work of separation of the boundary. They span 0.26 eV, or 12% of the largest."}, "with_the_guest_left_where_that_cut_finds_it": "the same form"}, "structure": {"about": "The lowest form at the boundary, relaxed in r²SCAN, in Å, from the guest outwards. The boundary is normal to z.", "cell": [[8.963, 0.0, 0.0], [4.482, 7.762, 0.0], [0.0, 0.0, 28.16]], "atoms": "S 0.00 0.00 0.00; W 0.00 -0.63 2.15; W 0.00 -0.63 -2.15; W 2.31 0.71 0.00; W -2.32 0.71 0.00; W 0.00 2.10 1.29; W 0.00 2.10 -1.29; W 0.00 -3.15 0.00; W -2.27 -1.91 -1.26; W 2.27 -1.91 1.26; W -2.27 -1.91 1.26; W 2.27 -1.91 -1.26; W -2.26 0.72 -2.95; W 2.26 0.72 2.95; W -2.26 0.72 2.95; W 2.26 0.72 -2.95; W 0.00 -3.20 2.95; W 0.00 -3.20 -2.95; W 0.00 1.99 3.90; W 0.00 1.99 -3.90; W -2.24 3.30 -2.02; W 2.24 3.30 2.02; W -2.25 3.30 2.02; W 2.25 3.30 -2.02; W 0.00 -0.59 -4.83; W 0.00 -0.59 4.83; W -2.24 -1.88 -3.90; W 2.24 -1.88 3.90; W -2.24 -1.88 3.90; W 2.24 -1.88 -3.90; W -4.48 -0.58 -2.02; W -4.48 -0.58 2.02; W 4.48 2.00 1.25; W 4.48 2.00 -1.25; W -4.48 -3.15 0.00; W -2.24 0.71 -5.69; W 2.24 0.71 5.69; W -2.25 0.71 5.69; W 2.25 0.71 -5.69; W -2.24 3.29 -4.78; W 2.24 3.29 4.78; W -2.24 3.29 4.78; W 2.24 3.29 -4.78; W -4.48 -3.17 -2.93; W -4.48 -3.17 2.93; W 4.48 2.00 3.89; W 4.48 2.00 -3.89; W 0.00 -3.18 5.69; W 0.00 -3.18 -5.69; W -4.48 -0.59 -4.78; W -4.48 -0.59 4.78; W 0.00 2.00 6.62; W 0.00 2.00 -6.62; W -2.24 -1.88 -6.61; W 2.24 -1.88 6.61; W -2.24 -1.88 6.61; W 2.24 -1.88 -6.61; W 0.00 -0.59 7.52; W 0.00 -0.59 -7.52; W -4.48 -3.17 -5.68; W -4.48 -3.17 5.68; W 4.48 2.00 6.61; W 4.48 2.00 -6.61; W -2.24 3.29 -7.51; W 2.24 3.29 7.51; W -2.24 3.29 7.51; W 2.24 3.29 -7.51; W 2.24 0.70 8.44; W -2.24 0.70 -8.44; W 2.24 0.70 -8.44; W -2.24 0.70 8.44; W -4.48 -0.59 -7.51; W -4.48 -0.59 7.51; W 0.00 -3.18 -8.44; W 0.00 -3.18 8.44; W 0.00 2.00 9.35; W 0.00 2.00 -9.35; W 2.24 -1.88 -9.35; W -2.24 -1.88 9.35; W 2.24 -1.88 9.35; W -2.24 -1.88 -9.35; W -4.48 -3.18 -8.44; W -4.48 -3.18 8.44; W 0.00 -0.59 10.23; W 0.00 -0.59 -10.23; W 4.48 2.00 9.35; W 4.48 2.00 -9.35; W 2.24 3.29 -10.23; W -2.24 3.29 10.23; W 2.24 3.29 10.23; W -2.24 3.29 -10.23; W -4.48 -0.59 10.23; W -4.48 -0.59 -10.23; W 2.24 0.71 -11.19; W 2.24 0.71 11.19; W -2.24 0.71 11.19; W -2.24 0.71 -11.19; W 0.00 -3.17 -11.19; W 0.00 -3.17 11.19; W 0.00 2.00 -12.08; W 0.00 2.00 12.08; W 2.24 -1.88 -12.08; W 2.24 -1.88 12.08; W -2.24 -1.88 -12.08; W -2.24 -1.88 12.08; W -4.48 -3.17 -11.19; W -4.48 -3.17 11.19; W 0.00 -0.59 -12.84; W 0.00 -0.59 12.84; W 4.48 2.00 -12.08; W 4.48 2.00 12.08; W 2.24 3.30 -12.84; W 2.24 3.30 12.84; W -2.24 3.30 -12.84; W -2.24 3.30 12.84; W -4.48 -0.59 -12.84; W -4.48 -0.59 12.84; W 2.24 0.71 -14.08; W -2.24 0.71 -14.08; W 0.00 -3.17 -14.08; W -4.48 -3.17 -14.08"}, "run_times": ["relaxations with the learned potential PET-MAD, which propose the guest's sites, 3 runs (120 to 128 atoms): 87 to 109 s each on 16 vCPUs (AMD EPYC, Intel Xeon).", "r²SCAN relaxation, 16 runs (119 to 129 atoms): 111 to 627 s each on 8 vCPUs (AMD EPYC, AMD EPYC 9755, Intel Xeon).", "r²SCAN single point, with a search for lower electronic states, in the DFT code, 2 runs (120 to 128 atoms): 31 to 37 s each on one H200.", "r²SCAN single point, with a search for lower electronic states, in the DFT code, 3 runs (121 to 128 atoms): 459 to 995 s each on 16 vCPUs (Intel Xeon).", "PBEsol stresses of the perfect crystal, for its lattice, in the DFT code (1 atoms): 4 s on 16 vCPUs (AMD EPYC).", "PBEsol single point, with a search for lower electronic states, in the DFT code, 4 runs (120 to 128 atoms): 234 to 459 s each on 16 vCPUs (AMD EPYC, Intel Xeon).", "PBEsol single point, with a search for lower electronic states, in the DFT code (128 atoms): 14 s on one H200.", "RPBE stresses of the perfect crystal, for its lattice, in the DFT code (1 atoms): 5 s on 16 vCPUs (AMD EPYC).", "RPBE single point, with a search for lower electronic states, in the DFT code, 4 runs (120 to 128 atoms): 141 to 1,126 s each on 16 vCPUs (AMD EPYC, Intel Xeon).", "RPBE single point, with a search for lower electronic states, in the DFT code, 2 runs (120 to 128 atoms): 12 to 26 s each on one H200.", "r²SCAN single point, with a search for lower electronic states, in the DFT code, 5 runs (120 to 121 atoms): 33 to 54 s each on one H100.", "PBEsol single point, with a search for lower electronic states, in the DFT code (120 atoms): 28 s on one H100."]}